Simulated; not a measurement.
{"series": "Pairs of Cd on a site of Ga with a defect between the sites in wurtzite GaN, at the charge 0", "what_changes": "the partner", "about": "These values are gathered from the members' own records, and the series may have further members that aren't given here. A pair of members is compared in the methods that have both. The methods disagree on it if two put it in opposite orders, each by more than any stated margin, and it's otherwise too close to tell if one is within that margin. Signs are counted likewise. A percentage is null where the mean size is within the margin. Agreement between methods doesn't show that they're right.", "quantities": [{"quantity": "the relaxation volume, in Å³", "methods_and_checks": ["Plane-wave PAW DFT, from supercells' stresses, with each method on its own lattice. Against measurements, and as a share of their mean size, HSE06 missed the volumes of 12 dopants in Si, Ge, GaAs and diamond by 20% on average, the pressure shifts of 16 levels in Si, Ge, GaAs and InP by 19%, and the traceless dipoles of 6 defects in Si and diamond by 26%, with every clear sign right. Most of those levels' shifts are largely the band's own. No other host was checked, and so no oxide or nitride."], "members": [{"member": "an interstitial F", "HSE06": 19.3, "DD-r²SCAN": 19.0, "r²SCAN": 19.4}, {"member": "an interstitial Ga", "HSE06": 25.7, "DD-r²SCAN": 25.2, "r²SCAN": 25.9}, {"member": "an interstitial H", "HSE06": 11.1, "DD-r²SCAN": 11.0, "r²SCAN": 11.2}, {"member": "an interstitial Li", "HSE06": 12.5, "DD-r²SCAN": 12.4, "r²SCAN": 12.8, "HSEsol": 12.0}], "agreement": {"margin": 0.7, "all methods": {"on_each_member's_sign": {"agree": 4, "disagree": 0}, "on_each_pair's_order": {"agree": 6, "disagree": 0}}, "DD-r²SCAN against HSE06": {"on_each_member's_sign": {"agree": 4, "disagree": 0}, "on_each_pair's_order": {"agree": 6, "disagree": 0}, "mean_difference": -0.25, "mean_absolute_difference_as_percent_of_the_mean_size": 1.5, "mean_absolute_difference_in_changes_between_members_as_percent_of_their_mean_size": 2.8}, "r²SCAN against HSE06": {"on_each_member's_sign": {"agree": 4, "disagree": 0}, "on_each_pair's_order": {"agree": 6, "disagree": 0}, "mean_difference": 0.175, "mean_absolute_difference_as_percent_of_the_mean_size": 1.0, "mean_absolute_difference_in_changes_between_members_as_percent_of_their_mean_size": 1.4}}}]}